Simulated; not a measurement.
{"formula": "La4Zr3O12", "space_group": "P-1", "property": "effective masses", "method": {"name": "r²SCAN without spin–orbit coupling or phonons, as the bare bands' conductivity masses, averaged over each edge's carriers at 300 K", "program": "The DFT code and BoltzTraP2 26.3.1", "known_error": "We have no test on bands as narrow as its holes', whose masses depend strongly on the functional, and whose real carriers often hop as small polarons, while in our tests the electrons' masses of 12 semiconductors were 8% off HSE06's."}, "notes": ["A carrier's mass is the harmonic mean over directions.", "The distance to the next band is the least at one k-point, among the states within 0.1 eV of the edge.", "Values are capped at 50 mₑ. A heavier mass is only rough, and the interpolation's noise can make it far too light.", "Coordinates of k are in the reciprocal axes of the conventional cell.", "The remaining notes are on the crystal's structure and ground state.", "The gap in r²SCAN is typically 20 to 30% too narrow, by our tests."], "caution": "The crystal's structure or ground state is in some doubt; see the notes after the results.", "values": {"electron_mass_mₑ": 2.6, "electron_masses_by_direction_mₑ": {"at 20° from b": 1.5, "at 10° from [011]": 2.3, "at 5° from a": 16}, "electron_density_of_states_mass_mₑ": 2.9, "effective_density_of_conduction_states_at_300_K_per_cm3": 1.2e+20, "conduction_bottom_at": "Γ", "distance_to_the_next_conduction_band_eV": 0.13, "hole_mass_mₑ": 5.5, "hole_masses_by_direction_mₑ": {"at 7° from [1−10]": 2.0, "at 7° from [110]": 34, "at 5° from the normal to the ab plane": "over 50"}, "hole_density_of_states_mass_mₑ": 9.1, "effective_density_of_valence_states_at_300_K_per_cm3": 6.8e+20, "valence_top_at": "zone-boundary point k = (0, 0.5, −0.5)", "distance_to_the_next_valence_band_eV": 0.04}, "structure": {"cell": {"a": 6.603, "b": 6.745, "c": 13.155, "alpha": 98.85, "beta": 98.51, "gamma": 99.38}, "sites": [["La", "2i", 0.1216, 0.1281, 0.3976], ["La", "2i", 0.1912, 0.3899, 0.682], ["La", "2i", 0.2148, 0.3927, 0.18], ["La", "2i", 0.3505, 0.7056, 0.9554], ["Zr", "2i", 0.1066, 0.1391, 0.9028], ["Zr", "2i", 0.3526, 0.6655, 0.4505], ["Zr", "2i", 0.4836, 0.9893, 0.7456], ["O", "2i", 0.0504, 0.841, 0.9585], ["O", "2i", 0.0573, 0.401, 0.846], ["O", "2i", 0.101, 0.8139, 0.4624], ["O", "2i", 0.1112, 0.4448, 0.3463], ["O", "2i", 0.1774, 0.0545, 0.7268], ["O", "2i", 0.202, 0.0204, 0.2027], ["O", "2i", 0.3104, 0.3812, 0.0177], ["O", "2i", 0.3351, 0.4184, 0.5297], ["O", "2i", 0.4103, 0.0664, 0.9011], ["O", "2i", 0.4247, 0.6902, 0.7808], ["O", "2i", 0.4393, 0.7185, 0.3053], ["O", "2i", 0.5003, 0.1353, 0.4067]], "relaxed_in": "r²SCAN", "starting_structure": "a guess, made by putting other elements into another crystal's structure, and relaxing or resizing it with learned potentials"}, "ground_state": {"method": "r²SCAN", "program": "dft", "energy_above_hull_meV_per_atom": 67, "magnetic_order": "none"}, "notes_on_the_results": {"notes": ["Holes, whose edge lies at the zone-boundary point k = (0, 0.5, −0.5): 2.00 mₑ at 7° from [1−10], 33.6 at 7° from [110] and 81 at 5° from the normal to the ab plane, with a harmonic mean of 5.53. Their density-of-states mass, with all bands and valleys, is 9.05 mₑ. At the edge's own wavevector, the next band lies 0.14 eV lower. Among the states within 0.1 eV of the edge, that vertical distance falls to about 0.04 eV.", "The remaining notes are on the crystal's structure and ground state.", "Another structure of this formula, one built by analogy with a form of Y₄Zr₃O₁₂, in space group P-1 too but with its atoms arranged differently, lies 26 meV per atom below the crystal."]}, "run_times": {"this_property": ["r²SCAN single point with band energies, 5 runs (38 atoms, 18 k-points): from 27 s (bands at 55 k-points) to 94 s (bands at 320 k-points) on 16 vCPUs (AMD EPYC), summing to 5.6 min.", "BoltzTraP2, band interpolation and Boltzmann transport (38 atoms, 15 bands, 578 irreducible k-points): 11 s on 4 vCPUs (AMD EPYC).", "Together these used 90 vCPU-minutes."]}}